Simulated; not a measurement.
{"material": "I-4 Ni₃P(100) on P4/nmm SrTiN₂(001)", "family": "metals on semiconductors and insulators", "design": {"substrate": "SrTiN2", "film": "Ni3P", "fit": 1}, "method": "One abrupt interface between two stoichiometric slabs in vacuum, at 0 K, with the film strained to the substrate. Indices are on the axes of each space group's standard setting. Each crystal was relaxed beforehand in r²SCAN+rVV10 in VASP. The learned potential PET-MAD ranked its faces and endings, and with D3 chose the arrangement, and but for magnetic metals and some other magnets set the film's thinning and inner displacements and each slab's far face, which DFT holds as they are. r²SCAN+rVV10 in our DFT code (PAW, 480 eV, dipole correction) relaxed up to 6 Å on each side of the interface, and the same atoms of each slab alone, for up to three pairs of endings. The values are those of the pair with the highest work of separation less the cost of its two cuts, which is the potential's less what the bare slabs gain in DFT. Band edges are those of the unstrained bulk crystals in HSE06, plus any spin–orbit shift from r²SCAN in VASP, lined up by the atoms' potentials in each slab's middle, and followed to the interface along any field there.", "check_against_measurements": {"summary": "The barriers were compared with published measurements on 249 pairs, whatever face was measured and with a pair's two barriers related by its measured gap, and were 0.45 eV off for electrons and 0.53 for holes (root mean square), with the largest misses on wide gaps. Their differences between two substrates under one metal beat predicting none, though for electrons only narrowly without the gaps of over 5 eV, but those between two metals on one substrate didn't: they were 0.44 eV off against 0.38, though 70% of those measured at 0.2 eV or more had the right sign. The works were compared with those of 62 pairs, mostly from liquid drops on ceramics or glass and then raised by 28% (the median by which the solid metals' calculated surface energies exceed their liquids' measured surface tensions), and were 0.76 J/m² too high on average, most of all on nitrides, SiC and diamond, and their differences were worse than predicting none (1.04 against 0.54 J/m²). The dipole is unchecked. Where two metals' barriers were calculated to differ by 0.65 eV or more, the measured difference was typically a third of that, so a ranking of metals is the calculation's, and may not hold in real contacts. The 25 electron barriers that were calculated at 0.6 eV or less, with 1.5 eV or more for holes, were 0.5 eV too low on average. About a fifth of the library was added after this comparison: most of its magnets, ordered alloys and semimetals, every crystal of over 24 atoms, and those with Pr, Nd or a noble gas. Eleven electron barriers with those metals, seven of them Cr's, were then 0.77 eV off, or 0.43 without Cr on BN, which was 2.2 eV too low. Three more were stopped unfinished.", "properties": {"electron barrier": {"bar": "missed, with an error in a change of substrate of 0.63 eV, against a bar of 0.40 and 1.31 for predicting no change", "least_change_taken_as_resolved": "0.65 eV"}, "hole barrier": {"bar": "missed, with an error in a change of substrate of 0.80 eV, against a bar of 0.40 and 1.71 for predicting no change", "least_change_taken_as_resolved": "0.8 eV"}}, "failed": {"a barrier's change between two metals on one substrate": "an error of 0.44 eV, against a bar of 0.40 and 0.38 for predicting no change", "work of separation": "an error in a change of 1.04 J/m², against a bar of 0.45 and 0.54 for predicting no change"}}, "known_limit": "Against measurements of liquid metals on crystals with a gap, this method's works of separation did worse than predicting no change. They are those of ideal, clean faces, and can be many times the measured ones, above all on diamond, SiC and nitrides.", "warnings": ["Nothing tests how far the two crystals would react in time, or whether this interface could be grown. Other faces, endings or oxygen contents can give very different values."], "caution": "Some of these results are doubtful; see the notes after them.", "substrate": {"formula": "SrTiN2", "space_group": "P4/nmm", "lattice_lengths_A": [3.877, 3.877, 7.692], "face": "(001)", "cells_in_the_ending": 1, "outer_planes_before_relaxing": "SrN, Ti at 1.9 Å, N₂ at 2.6 Å", "on_the_relaxed_bare_face": "each element's outermost atom lies at a depth of 0.0 Å for Sr, 0.1 Å for N and 1.9 Å for Ti", "hse06_gap_eV": 1.92, "r2scan_rvv10_gap_without_spin_orbit_coupling_eV": 1.15, "spin_orbit_coupling_included": true, "bare_ionisation_energy_eV": 3.2, "bare_electron_affinity_eV": 1.28}, "film": {"formula": "Ni3P", "space_group": "I-4", "lattice_lengths_A": [8.844, 8.844, 4.317], "face": "(100)", "cells_in_the_ending": 1, "outer_planes_before_relaxing": "Ni₂, NiP at 0.7 Å, NiP at 1.3 Å, Ni₂ at 1.9 Å (the cut goes through a plane of Ni₃, and leaves it partly filled, with Ni₂)", "on_the_relaxed_bare_face": "each element's outermost atom lies at a depth of 0.0 Å for Ni and 0.3 Å for P", "note": "The lattice lengths are the unstrained crystal's, and the bare levels the strained film's.", "bare_work_function_eV": 4.74}, "fit": "2 cells of Ni₃P(100) on 5 of SrTiN₂(001), with [010] along [120], in 75.2 Å² and 216 atoms; the film is strained by +0.4% and −2.0% in the plane and +1.3% along its normal", "values": {"electron_barrier_eV": 0.67, "hole_barrier_eV": 1.25, "work_of_separation_J_per_m2": 1.91, "shortest_distance_across_A": 1.81, "interface_dipole_eV": 2.79}, "standard_errors": {"work_of_separation_J_per_m2": 0.1, "electron_barrier_eV": 0.05, "hole_barrier_eV": 0.05, "interface_dipole_eV": 0.01, "shortest_distance_across_A": 0.02}, "definitions": {"electron_barrier_eV": "The substrate's conduction edge less the Fermi level.", "hole_barrier_eV": "The Fermi level less the substrate's valence edge.", "work_of_separation_J_per_m2": "The energy to part the interface into two relaxed slabs, with the film still strained.", "shortest_distance_across_A": "The shortest distance between an atom of the substrate and one of the film.", "interface_dipole_eV": "How far joining raises the film's levels against the substrate's, from where a common vacuum level puts them.", "standard_errors": "Rough allowances for tied endings, a field in a slab, charge in r²SCAN's bands or a semimetal's gap on the k-mesh. They aren't statistical, and leave out the method's own error."}, "search": ["the learned potential PET-MAD, with D3's dispersion, relaxed 48 placings of 3 pairs of endings, and has a work of separation of 1.94 J/m² for this one", "SrTiN₂ ends, before relaxing and in one cell of its face, in SrN, Ti at 1.9 Å, N₂ at 2.6 Å", "Ni₃P ends, before relaxing and in one cell of its face, in Ni₂, NiP at 0.7 Å, NiP at 1.3 Å, Ni₂ at 1.9 Å (the cut goes through a plane of Ni₃, and leaves it partly filled, with Ni₂)"], "other_endings": ["in the same DFT with Ni₃P ending in NiP, Ni at 0.4 Å, Ni₂ at 0.8 Å, Ni at 1.2 Å, which ranks 0.11 J/m² behind: electron barrier 0.77 eV, hole barrier 1.15 eV, dipole +2.80 eV and work of separation 1.70 J/m², with a bare work function of 4.85 eV for Ni₃P and Ni–N nearest across (its joined cell's furthest atom, of Ni, moved 1.83 Å; less sure, for a rearranged joined cell)", "in the same DFT with Ni₃P ending in Ni, NiP at 0.4 Å, Ni at 0.7 Å, NiP at 1.3 Å (the cut goes through a plane of Ni₂, and leaves it partly filled, with Ni), which ranks 0.15 J/m² behind: electron barrier 0.62 eV, hole barrier 1.30 eV, dipole +2.90 eV and work of separation 1.76 J/m², with a bare work function of 4.80 eV for Ni₃P and Ni–N nearest across (its joined cell's furthest atom, of Ni, moved 0.85 Å)", "another pair of endings ties with the first, in this ranking or in the potential's alone, so its values could have come first"], "bonding": "shortest distance across 1.81 Å (Ni–N, the film's atom first); contacts within 1.17 times their covalent radii and 0.7 Å of both atoms' shortest: Ni–N 5.3 per nm² at 1.81–1.99 Å, P–Sr 5.3 per nm² at 2.82–3.10 Å, Ni–Sr 10.6 per nm² at 3.02–3.62 Å", "structure": {"cell_A": [[3.877, 7.754, 0.0], [-7.754, 3.877, 0.0], [0.0, 0.0, 50.4]], "symbols": "Sr N Ti N N Ti N Sr Sr N Ti N N Ti N Sr Sr N Ti N N Ti N Sr Sr N Ti N N Ti N Sr Sr N Ti N N Ti N Sr Sr N Ti N N Ti N Sr Sr N Ti N N Ti N Sr Sr N Ti N N Ti N Sr Sr N Ti N N Ti N Sr Sr N Ti N N Ti N Sr Sr N Ti N N Ti N Sr Sr N Ti N N Ti N Sr Sr N Ti N N Ti N Sr Sr N Ti N N Ti N Sr Sr N Ti N N Ti N Sr Ni Ni P Ni Ni P Ni Ni Ni Ni P Ni Ni P Ni Ni Ni Ni P Ni Ni P Ni Ni Ni Ni P Ni Ni P Ni Ni Ni Ni P Ni Ni P Ni Ni Ni Ni P Ni Ni P Ni Ni Ni Ni P Ni Ni P Ni Ni Ni Ni P Ni Ni P Ni Ni Ni Ni P Ni Ni P Ni Ni Ni Ni P Ni Ni P Ni Ni Ni Ni P Ni Ni P Ni Ni Ni Ni P Ni Ni P Ni Ni", "substrate_atoms": 120, "positions_from_the_learned_potential_A": [[-3.87, 5.82, 7.63], [-1.93, 3.88, 7.79], [-1.94, 3.88, 9.61], [-3.88, 3.88, 10.26], [-1.94, 5.82, 10.27], [-3.88, 5.82, 10.92], [-3.88, 5.82, 12.75], [-1.94, 3.88, 12.86], [-3.88, 5.82, 15.35], [-1.94, 3.88, 15.45], [-1.94, 3.88, 17.28], [-3.88, 3.88, 17.95], [-1.94, 5.82, 17.95], [-3.88, 5.82, 18.61], [-3.88, 5.82, 20.44], [-1.94, 3.88, 20.55], [-3.88, 5.82, 23.04], [-1.94, 3.88, 23.15], [-1.94, 3.88, 24.98], [-3.88, 3.87, 25.62], [-1.91, 5.82, 25.61], [-3.87, 5.84, 26.24], [-3.88, 5.86, 27.99], [-1.94, 3.85, 28.36], [-3.87, 9.7, 7.63], [-1.93, 7.75, 7.79], [-1.94, 7.76, 9.61], [-3.88, 7.76, 10.26], [-1.94, 9.7, 10.27], [-3.88, 9.69, 10.92], [-3.88, 9.69, 12.75], [-1.94, 7.75, 12.86], [-3.88, 9.69, 15.35], [-1.94, 7.75, 15.45], [-1.94, 7.75, 17.28], [-3.88, 7.75, 17.95], [-1.94, 9.69, 17.95], [-3.88, 9.69, 18.61], [-3.88, 9.69, 20.44], [-1.94, 7.75, 20.55], [-3.88, 9.69, 23.04], [-1.94, 7.75, 23.15], [-1.92, 7.76, 24.97], [-3.88, 7.78, 25.54], [-1.92, 9.69, 25.61], [-3.85, 9.69, 26.27], [-3.84, 9.72, 28.07], [-2.04, 7.7, 28.39], [0.01, 1.94, 7.63], [-5.81, 3.88, 7.79], [-5.81, 3.88, 9.61], [-0.0, 0.0, 10.26], [-5.82, 5.82, 10.27], [-0.0, 1.94, 10.92], [-0.0, 1.94, 12.75], [-5.82, 3.88, 12.86], [-0.0, 1.94, 15.35], [-5.82, 3.88, 15.45], [-5.82, 3.88, 17.28], [0.0, 0.0, 17.95], [-5.82, 5.82, 17.95], [-0.0, 1.94, 18.61], [-0.0, 1.94, 20.44], [-5.82, 3.88, 20.55], [-0.0, 1.94, 23.04], [-5.82, 3.88, 23.15], [-5.81, 3.88, 24.97], [-3.88, 11.63, 25.63], [-5.84, 5.83, 25.6], [0.01, 1.96, 26.34], [0.04, 1.95, 28.17], [-5.7, 4.02, 28.22], [0.01, 5.82, 7.63], [-5.81, 7.75, 7.79], [-5.81, 7.76, 9.61], [-0.0, 3.88, 10.26], [1.93, 5.82, 10.27], [-0.0, 5.82, 10.92], [-0.0, 5.82, 12.75], [1.94, 3.88, 12.86], [-0.0, 5.82, 15.35], [1.94, 3.88, 15.45], [1.94, 3.88, 17.28], [-0.0, 3.88, 17.95], [1.94, 5.82, 17.95], [-0.0, 5.82, 18.61], [-0.0, 5.82, 20.44], [1.94, 3.88, 20.55], [-0.0, 5.82, 23.04], [1.94, 3.88, 23.15], [1.93, 3.89, 24.98], [-0.01, 3.89, 25.72], [1.92, 5.82, 25.72], [-0.04, 5.81, 26.39], [-0.07, 5.84, 28.25], [1.91, 3.92, 28.4], [-3.87, 1.94, 7.63], [1.94, 7.75, 7.79], [1.94, 7.76, 9.61], [-0.0, 7.76, 10.26], [-1.94, 1.94, 10.27], [-3.88, 1.94, 10.92], [-0.0, 9.69, 12.75], [1.94, 7.75, 12.86], [-0.0, 9.69, 15.35], [1.94, 7.75, 15.45], [1.94, 7.75, 17.28], [-0.0, 7.75, 17.95], [-1.94, 1.94, 17.95], [-0.0, 9.69, 18.61], [-0.0, 9.69, 20.44], [1.94, 7.75, 20.55], [-0.0, 9.69, 23.04], [1.94, 7.75, 23.15], [1.94, 7.75, 24.97], [0.01, 7.74, 25.66], [-1.93, 1.93, 25.64], [0.01, 9.68, 26.31], [0.05, 9.63, 28.11], [1.95, 7.67, 28.06], [-6.58, 3.51, 42.77], [2.46, 6.83, 42.56], [-4.73, 4.46, 42.63], [-6.44, 6.05, 42.35], [-5.37, 8.27, 41.8], [-3.19, 7.89, 41.87], [-0.52, 0.76, 41.33], [-3.36, 9.9, 41.05], [-3.98, 5.96, 41.17], [-5.94, 4.52, 40.54], [-5.99, 6.77, 40.29], [2.14, 6.29, 40.12], [-4.24, 7.94, 39.6], [-1.76, 10.39, 39.54], [-3.82, 4.03, 39.18], [-3.74, 11.24, 38.86], [-2.73, 6.29, 38.7], [-5.31, 5.82, 38.39], [-4.87, 9.4, 38.1], [-2.64, 9.06, 37.95], [-5.43, 3.42, 37.38], [-7.05, 5.0, 37.26], [-4.45, 7.53, 36.98], [-3.31, 5.15, 36.68], [-3.96, 10.75, 36.49], [-2.14, 7.43, 36.18], [-2.12, 9.66, 35.78], [-5.55, 5.37, 35.71], [-0.36, 1.22, 35.19], [-5.64, 7.49, 35.12], [-3.85, 8.85, 34.74], [-3.7, 6.38, 34.46], [-6.59, 3.42, 34.24], [2.46, 6.8, 33.93], [-4.84, 4.56, 33.65], [-6.48, 6.14, 33.48], [-5.49, 8.3, 33.01], [-3.17, 7.85, 32.85], [-0.57, 0.77, 32.52], [-3.37, 9.96, 32.28], [-3.95, 5.91, 32.08], [-6.05, 4.45, 31.73], [-6.01, 6.61, 31.23], [2.19, 6.41, 31.23], [-4.35, 8.02, 30.96], [-1.73, 10.29, 30.77], [-3.86, 3.98, 30.73], [-3.63, 9.93, 29.85], [-2.7, 1.57, 42.77], [-1.41, 8.77, 42.56], [-0.85, 2.52, 42.63], [-2.57, 4.11, 42.35], [-1.49, 6.33, 41.8], [0.69, 5.95, 41.87], [-4.39, 2.7, 41.33], [0.51, 7.97, 41.05], [-0.1, 4.02, 41.17], [-2.06, 2.58, 40.54], [-2.12, 4.84, 40.29], [-1.74, 8.23, 40.12], [-0.36, 6.0, 39.6], [2.12, 8.45, 39.54], [0.06, 2.1, 39.18], [0.14, 9.3, 38.86], [1.14, 4.35, 38.7], [-1.44, 3.89, 38.39], [-1.0, 7.46, 38.1], [1.23, 7.12, 37.95], [-1.56, 1.48, 37.38], [-3.18, 3.06, 37.26], [-0.57, 5.59, 36.98], [0.56, 3.21, 36.68], [-0.08, 8.81, 36.49], [1.74, 5.49, 36.18], [1.76, 7.72, 35.78], [-1.68, 3.43, 35.71], [-4.23, 3.15, 35.21], [-1.72, 5.57, 35.11], [0.04, 6.89, 34.7], [0.14, 4.44, 34.39], [-2.7, 1.47, 34.23], [-1.44, 8.65, 33.98], [-0.97, 2.65, 33.62], [-2.6, 4.25, 33.53], [-1.44, 6.27, 32.78], [0.74, 5.97, 32.75], [-4.45, 2.62, 32.65], [0.51, 8.05, 32.2], [-0.01, 4.02, 31.91], [-2.09, 2.66, 31.72], [-1.99, 4.91, 31.16], [-1.7, 8.24, 31.34], [-0.3, 6.02, 30.23], [2.08, 8.51, 30.74], [0.02, 1.82, 30.09], [0.16, 9.4, 29.97]], "relaxed_positions_A": [[-3.87, 5.82, 7.63], [-1.93, 3.88, 7.79], [-1.94, 3.88, 9.61], [-3.88, 3.88, 10.26], [-1.94, 5.82, 10.27], [-3.88, 5.82, 10.92], [-3.88, 5.82, 12.75], [-1.94, 3.88, 12.86], [-3.88, 5.82, 15.35], [-1.94, 3.88, 15.45], [-1.94, 3.88, 17.28], [-3.88, 3.88, 17.95], [-1.94, 5.82, 17.95], [-3.88, 5.82, 18.61], [-3.88, 5.82, 20.44], [-1.94, 3.88, 20.55], [-3.88, 5.82, 23.04], [-1.94, 3.88, 23.15], [-1.94, 3.87, 24.98], [-3.87, 3.87, 25.62], [-1.91, 5.82, 25.61], [-3.87, 5.83, 26.24], [-3.89, 5.85, 28.01], [-1.94, 3.85, 28.32], [-3.87, 9.7, 7.63], [-1.93, 7.75, 7.79], [-1.94, 7.76, 9.61], [-3.88, 7.76, 10.26], [-1.94, 9.7, 10.27], [-3.88, 9.69, 10.92], [-3.88, 9.69, 12.75], [-1.94, 7.75, 12.86], [-3.88, 9.69, 15.35], [-1.94, 7.75, 15.45], [-1.94, 7.75, 17.28], [-3.88, 7.75, 17.95], [-1.94, 9.69, 17.95], [-3.88, 9.69, 18.61], [-3.88, 9.69, 20.44], [-1.94, 7.75, 20.55], [-3.88, 9.69, 23.04], [-1.94, 7.75, 23.15], [-1.93, 7.75, 24.96], [-3.87, 7.77, 25.55], [-1.92, 9.69, 25.59], [-3.85, 9.69, 26.26], [-3.84, 9.72, 28.08], [-2.04, 7.68, 28.38], [0.01, 1.94, 7.63], [-5.81, 3.88, 7.79], [-5.81, 3.88, 9.61], [-0.0, 0.0, 10.26], [-5.82, 5.82, 10.27], [-0.0, 1.94, 10.92], [0.0, 1.94, 12.75], [-5.82, 3.88, 12.86], [0.0, 1.94, 15.35], [-5.82, 3.88, 15.45], [-5.82, 3.88, 17.28], [0.0, 0.0, 17.95], [-5.82, 5.82, 17.95], [0.0, 1.94, 18.61], [0.0, 1.94, 20.44], [-5.82, 3.88, 20.55], [0.0, 1.94, 23.04], [-5.82, 3.88, 23.15], [-5.81, 3.88, 24.96], [-3.88, 11.63, 25.63], [-5.84, 5.82, 25.6], [0.01, 1.95, 26.33], [0.04, 1.95, 28.17], [-5.71, 4.03, 28.2], [0.01, 5.82, 7.63], [-5.81, 7.75, 7.79], [-5.81, 7.76, 9.61], [-0.0, 3.88, 10.26], [1.93, 5.82, 10.27], [-0.0, 5.82, 10.92], [0.0, 5.82, 12.75], [1.94, 3.88, 12.86], [0.0, 5.82, 15.35], [1.94, 3.88, 15.45], [1.94, 3.88, 17.28], [0.0, 3.88, 17.95], [1.94, 5.82, 17.95], [0.0, 5.82, 18.61], [0.0, 5.82, 20.44], [1.94, 3.88, 20.55], [0.0, 5.82, 23.04], [1.94, 3.88, 23.15], [1.93, 3.89, 24.98], [-0.01, 3.88, 25.7], [1.93, 5.82, 25.7], [-0.03, 5.81, 26.38], [-0.06, 5.83, 28.25], [1.91, 3.9, 28.37], [-3.87, 1.94, 7.63], [1.94, 7.75, 7.79], [1.94, 7.76, 9.61], [-0.0, 7.76, 10.26], [-1.94, 1.94, 10.27], [-3.88, 1.94, 10.92], [0.0, 9.69, 12.75], [1.94, 7.75, 12.86], [0.0, 9.69, 15.35], [1.94, 7.75, 15.45], [1.94, 7.75, 17.28], [0.0, 7.75, 17.95], [-1.94, 1.94, 17.95], [0.0, 9.69, 18.61], [0.0, 9.69, 20.44], [1.94, 7.75, 20.55], [0.0, 9.69, 23.04], [1.94, 7.75, 23.15], [1.94, 7.75, 24.96], [0.01, 7.74, 25.66], [-1.93, 1.93, 25.62], [0.0, 9.67, 26.3], [0.06, 9.62, 28.12], [1.96, 7.67, 28.07], [-6.59, 3.51, 42.8], [2.45, 6.83, 42.59], [-4.74, 4.46, 42.67], [-6.46, 6.05, 42.38], [-5.38, 8.27, 41.83], [-3.2, 7.89, 41.9], [-0.53, 0.76, 41.37], [-3.38, 9.9, 41.09], [-3.99, 5.96, 41.2], [-5.95, 4.52, 40.57], [-6.01, 6.77, 40.32], [2.13, 6.29, 40.15], [-4.25, 7.94, 39.64], [-1.77, 10.39, 39.57], [-3.83, 4.04, 39.22], [-3.75, 11.24, 38.9], [-2.75, 6.29, 38.74], [-5.33, 5.83, 38.43], [-4.89, 9.4, 38.14], [-2.66, 9.06, 37.98], [-5.45, 3.42, 37.42], [-7.07, 5.0, 37.3], [-4.46, 7.53, 37.01], [-3.33, 5.15, 36.71], [-3.97, 10.75, 36.52], [-2.15, 7.43, 36.22], [-2.13, 9.66, 35.81], [-5.57, 5.37, 35.75], [-0.38, 1.21, 35.21], [-5.65, 7.5, 35.15], [-3.87, 8.85, 34.75], [-3.71, 6.36, 34.47], [-6.6, 3.42, 34.27], [2.45, 6.8, 33.97], [-4.84, 4.56, 33.68], [-6.49, 6.13, 33.52], [-5.52, 8.29, 32.99], [-3.17, 7.86, 32.88], [-0.58, 0.77, 32.54], [-3.37, 9.97, 32.3], [-3.93, 5.91, 32.08], [-6.04, 4.48, 31.77], [-6.01, 6.64, 31.24], [2.2, 6.42, 31.25], [-4.33, 8.03, 30.97], [-1.74, 10.31, 30.79], [-3.87, 3.98, 30.7], [-3.62, 9.93, 29.86], [-2.72, 1.57, 42.8], [-1.43, 8.77, 42.59], [-0.86, 2.52, 42.67], [-2.58, 4.11, 42.38], [-1.5, 6.33, 41.83], [0.68, 5.95, 41.9], [-4.41, 2.7, 41.37], [0.5, 7.97, 41.09], [-0.11, 4.02, 41.2], [-2.07, 2.58, 40.57], [-2.13, 4.84, 40.32], [-1.75, 8.23, 40.15], [-0.38, 6.0, 39.64], [2.11, 8.45, 39.57], [0.04, 2.1, 39.22], [0.12, 9.3, 38.9], [1.13, 4.35, 38.74], [-1.45, 3.89, 38.43], [-1.01, 7.46, 38.14], [1.22, 7.12, 37.98], [-1.57, 1.48, 37.42], [-3.19, 3.06, 37.3], [-0.59, 5.59, 37.01], [0.55, 3.21, 36.71], [-0.09, 8.81, 36.52], [1.72, 5.49, 36.22], [1.75, 7.72, 35.81], [-1.69, 3.43, 35.75], [-4.24, 3.14, 35.23], [-1.73, 5.57, 35.15], [0.03, 6.9, 34.72], [0.13, 4.44, 34.4], [-2.72, 1.46, 34.24], [-1.44, 8.67, 34.01], [-0.97, 2.64, 33.65], [-2.6, 4.24, 33.56], [-1.46, 6.27, 32.79], [0.73, 5.99, 32.76], [-4.44, 2.64, 32.66], [0.49, 8.05, 32.2], [-0.04, 4.01, 31.94], [-2.09, 2.67, 31.74], [-2.0, 4.92, 31.15], [-1.71, 8.26, 31.36], [-0.28, 5.98, 30.23], [2.05, 8.52, 30.76], [-0.0, 1.87, 30.11], [0.16, 9.4, 29.97]], "largest_force_eV_per_A": 0.045}, "notes_on_the_results": {"warnings": ["The joined cell has rearranged, moving an atom of Ni in Ni₃P by 1.3 Å, and another search could end elsewhere."]}, "run_times": ["structure search with the learned potential PET-MAD and D3 (216 atoms): 442 s on 16 vCPUs (AMD EPYC).", "r²SCAN+rVV10 potentials and edges of a bulk crystal in our DFT code (8 atoms): 14 s on 16 vCPUs (AMD EPYC).", "HSE06 band edges of a bulk crystal in our DFT code (8 atoms): 4 s on 16 vCPUs (AMD EPYC).", "r²SCAN+rVV10 relaxation of a slab in our DFT code, 7 runs (96 to 216 atoms): 76 to 601 s each on 16 vCPUs (AMD EPYC, Intel Xeon).", "r²SCAN+rVV10 single point of a slab in our DFT code, 3 runs (216 atoms): 466 to 532 s each on 60 vCPUs (Intel Xeon).", "r²SCAN+rVV10 single point of a slab in our DFT code, 4 runs (96 to 120 atoms): 113 to 561 s each on 16 vCPUs (Intel Xeon)."]}